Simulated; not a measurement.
{"series": "Ordered monolayers: R = octadecyl; bare Cu₂O(111); 4.84 molecules per nm²", "what_changes": "the head", "about": "These values are gathered from the members' own records, and the series may have further members that aren't given here. A pair of members is compared in the methods that have both. The methods disagree on it if two put it in opposite orders, each by more than any stated margin, and it's otherwise too close to tell if one is within that margin. Signs are counted likewise. A percentage is null where the mean size is within the margin. Agreement between methods doesn't show that they're right.", "quantities": [{"quantity": "the energy of the equation, per molecule, in eV", "methods_and_checks": ["Plane-wave PAW DFT in VASP 6.6.1, at 0 K with no vibrations. rev-vdW-DF2 relaxed the structures, and r²SCAN+rVV10, optB88-vdW and BEEF-vdW are single points on those. These calculations missed our marks against measured monolayers, as their changes of work function are off by 69 to 87%, mostly too negative, and their energies are unchecked. A second, harder search of 55 random layers found a packing over 0.1 eV lower for 3 of them, by up to 0.3 eV (16%). It moved their changes of work function, which depend strongly on the packing, by about 0.14 eV (12%) on average, and by up to 1.6 eV."], "members": [{"member": "R–COOH → RCOO* + H*", "note": "Not every molecule has a bond to the face, going by distances. Protons moved as it relaxed. In each cell the molecules have given 2 to the face, where by the equation they give 3. The values are of the relaxed structure. One of the face's Cu has moved by 1.2 Å under the layer, and the values include that change of the face.", "rev-vdW-DF2": -2.74, "r²SCAN+rVV10": -2.89, "optB88-vdW": -3.48, "BEEF-vdW": -2.06}, {"member": "R–NH₂ → RNH₂*", "note": "Not every molecule has a bond to the face, going by distances. One of the face's Cu has moved by 1.5 Å under the layer, and the values include that change of the face.", "rev-vdW-DF2": -2.66, "r²SCAN+rVV10": -2.75, "optB88-vdW": -3.33, "BEEF-vdW": -2.12}, {"member": "R–OH → RO* + H*", "note": "Not every molecule has a bond to the face, going by distances. Protons moved as it relaxed. In each cell the molecules have given none to the face, where by the equation they give 3. The values are of the relaxed structure. One of the face's Cu has moved by 1.7 Å under the layer, and the values include that change of the face.", "rev-vdW-DF2": -2.46, "r²SCAN+rVV10": -2.54, "optB88-vdW": -3.12, "BEEF-vdW": -1.92}, {"member": "R–PO(OH)₂ → RPO₃H* + H*", "note": "Not every molecule has a bond to the face, going by distances. Protons moved as it relaxed. In each cell the molecules have given 2 to the face, where by the equation they give 3. The values are of the relaxed structure. One of the face's Cu has moved by 1.0 Å under the layer, and the values include that change of the face.", "rev-vdW-DF2": -3.37, "r²SCAN+rVV10": -3.58, "optB88-vdW": -4.14, "BEEF-vdW": -2.61}, {"member": "R–SO₃H → RSO₃* + H*", "note": "Not every molecule has a bond to the face, going by distances. Protons moved as it relaxed. In each cell the molecules have given 2 to the face, where by the equation they give 3. The values are of the relaxed structure. One of the face's Cu has moved by 0.8 Å under the layer, and the values include that change of the face.", "rev-vdW-DF2": -2.99, "r²SCAN+rVV10": -3.2, "optB88-vdW": -3.77, "BEEF-vdW": -2.39}], "agreement": {"margin": 0.1, "all methods": {"on_each_member's_sign": {"agree": 5, "disagree": 0}, "on_each_pair's_order": {"agree": 9, "disagree": 0, "too_close_to_tell": 1}}, "r²SCAN+rVV10 against rev-vdW-DF2": {"on_each_member's_sign": {"agree": 5, "disagree": 0}, "on_each_pair's_order": {"agree": 9, "disagree": 0, "too_close_to_tell": 1}, "mean_difference": -0.148, "mean_absolute_difference_as_percent_of_the_mean_size": 5.2, "mean_absolute_difference_in_changes_between_members_as_percent_of_their_mean_size": 17.7}, "optB88-vdW against rev-vdW-DF2": {"on_each_member's_sign": {"agree": 5, "disagree": 0}, "on_each_pair's_order": {"agree": 9, "disagree": 0, "too_close_to_tell": 1}, "mean_difference": -0.724, "mean_absolute_difference_as_percent_of_the_mean_size": 25.5, "mean_absolute_difference_in_changes_between_members_as_percent_of_their_mean_size": 15.8}, "BEEF-vdW against rev-vdW-DF2": {"on_each_member's_sign": {"agree": 5, "disagree": 0}, "on_each_pair's_order": {"agree": 9, "disagree": 0, "too_close_to_tell": 1}, "mean_difference": 0.624, "mean_absolute_difference_as_percent_of_the_mean_size": 21.9, "mean_absolute_difference_in_changes_between_members_as_percent_of_their_mean_size": 27.0}}}, {"quantity": "the change of work function, in eV", "methods_and_checks": ["Plane-wave PAW DFT in VASP 6.6.1, at 0 K with no vibrations. rev-vdW-DF2 relaxed the structures, and r²SCAN+rVV10, optB88-vdW and BEEF-vdW are single points on those. These calculations missed our marks against measured monolayers, as their changes of work function are off by 69 to 87%, mostly too negative, and their energies are unchecked. A second, harder search of 55 random layers found a packing over 0.1 eV lower for 3 of them, by up to 0.3 eV (16%). It moved their changes of work function, which depend strongly on the packing, by about 0.14 eV (12%) on average, and by up to 1.6 eV."], "members": [{"member": "R–COOH → RCOO* + H*", "note": "Not every molecule has a bond to the face, going by distances. Protons moved as it relaxed. In each cell the molecules have given 2 to the face, where by the equation they give 3. The values are of the relaxed structure. One of the face's Cu has moved by 1.2 Å under the layer, and the values include that change of the face.", "rev-vdW-DF2": -1.56, "r²SCAN+rVV10": -1.59, "optB88-vdW": -1.55, "BEEF-vdW": -1.43}, {"member": "R–NH₂ → RNH₂*", "note": "Not every molecule has a bond to the face, going by distances. One of the face's Cu has moved by 1.5 Å under the layer, and the values include that change of the face.", "rev-vdW-DF2": -2.45, "r²SCAN+rVV10": -2.48, "optB88-vdW": -2.46, "BEEF-vdW": -2.39}, {"member": "R–OH → RO* + H*", "note": "Not every molecule has a bond to the face, going by distances. Protons moved as it relaxed. In each cell the molecules have given none to the face, where by the equation they give 3. The values are of the relaxed structure. One of the face's Cu has moved by 1.7 Å under the layer, and the values include that change of the face.", "rev-vdW-DF2": -1.94, "r²SCAN+rVV10": -1.97, "optB88-vdW": -1.96, "BEEF-vdW": -1.89}, {"member": "R–PO(OH)₂ → RPO₃H* + H*", "note": "Not every molecule has a bond to the face, going by distances. Protons moved as it relaxed. In each cell the molecules have given 2 to the face, where by the equation they give 3. The values are of the relaxed structure. One of the face's Cu has moved by 1.0 Å under the layer, and the values include that change of the face.", "rev-vdW-DF2": -1.17, "r²SCAN+rVV10": -1.17, "optB88-vdW": -1.17, "BEEF-vdW": -1.02}, {"member": "R–SO₃H → RSO₃* + H*", "note": "Not every molecule has a bond to the face, going by distances. Protons moved as it relaxed. In each cell the molecules have given 2 to the face, where by the equation they give 3. The values are of the relaxed structure. One of the face's Cu has moved by 0.8 Å under the layer, and the values include that change of the face.", "rev-vdW-DF2": -1.43, "r²SCAN+rVV10": -1.45, "optB88-vdW": -1.43, "BEEF-vdW": -1.29}], "agreement": {"margin": 0.3, "all methods": {"on_each_member's_sign": {"agree": 5, "disagree": 0}, "on_each_pair's_order": {"agree": 8, "disagree": 0, "too_close_to_tell": 2}}, "r²SCAN+rVV10 against rev-vdW-DF2": {"on_each_member's_sign": {"agree": 5, "disagree": 0}, "on_each_pair's_order": {"agree": 8, "disagree": 0, "too_close_to_tell": 2}, "mean_difference": -0.022, "mean_absolute_difference_as_percent_of_the_mean_size": 1.3, "mean_absolute_difference_in_changes_between_members_as_percent_of_their_mean_size": 2.3}, "optB88-vdW against rev-vdW-DF2": {"on_each_member's_sign": {"agree": 5, "disagree": 0}, "on_each_pair's_order": {"agree": 8, "disagree": 0, "too_close_to_tell": 2}, "mean_difference": -0.004, "mean_absolute_difference_as_percent_of_the_mean_size": 0.5, "mean_absolute_difference_in_changes_between_members_as_percent_of_their_mean_size": 2.3}, "BEEF-vdW against rev-vdW-DF2": {"on_each_member's_sign": {"agree": 5, "disagree": 0}, "on_each_pair's_order": {"agree": 8, "disagree": 0, "too_close_to_tell": 2}, "mean_difference": 0.106, "mean_absolute_difference_as_percent_of_the_mean_size": 6.2, "mean_absolute_difference_in_changes_between_members_as_percent_of_their_mean_size": 9.1}}}]}